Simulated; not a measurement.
{"reaction": "SiClI3 + HI → SiI4 + HCl", "what": "Protolysis in the gas: the I of HI takes the place of Cl on Si, and that leaves with its H.", "about": "One reaction of two uncharged molecules in the gas. The first is a precursor for atomic layer or chemical vapour deposition, a fragment of one or the product of its earlier exchanges, and the other a co-reactant, etchant, by-product or radical that it may meet. Such reactions run where doses overlap, and are only analogues of those on a surface. The reaction was listed by rule, so the same pair may react faster in another way, and its molecules may never have been made. Each is taken as a monomer, though some, such as BH3 and many of Al's, dimerise. Formulas show which atoms are joined, and no multiple bonds.", "method": {"program": "PySCF 2.15.1, in Gaussian basis sets with density fitting. Elements beyond Kr have scalar-relativistic core potentials, and lighter ones no relativity.", "search": "The learned potential OrbMol-v2 searched each molecule's shapes, conformers and spins. It sought the path from random guesses with the bonds half made, and by drawing the free molecules together, and followed each saddle down on both sides. Isomers of one complex are taken to interconvert freely.", "structures": "The lowest few forms of each molecule and the lowest path's saddles were relaxed in ωB97X-D3(BJ), in def2-TZVP with def2-SVP on C and H. So were that path's intermediates, and the reactants' complex and the deepest one where the potential binds them by over 34 kJ/mol, in one whole spin. That functional also gave the harmonic vibrations (by finite differences), the dipoles, the Mayer bond orders and the Hirshfeld charges, whose free atoms are spherical, spin-restricted Hartree–Fock ones.", "energies": "Single points on those structures in def2-TZVPD, with no counterpoise correction. ωB97M-V is the main method, and each molecule has the spin that is lowest in it. Open shells are unrestricted, and so is a singlet saddle, pair's complex or molecule with a partly filled d shell, where ωB97X-D3(BJ) finds that lower. Those states were tested for stability only in that functional, from which the others start. The d⁰ molecules of Cr, Ru and Os were tested too, unless a doubt says otherwise, but are taken as open shells only where all four functionals prefer that by 8 kJ/mol or more, since exact exchange favours it. Other singlet molecules are restricted and untested. r²SCAN has no exact exchange, and usually puts barriers too low. Spin–orbit coupling is left out, but for the levels of free O, OH and halogen atoms, which are from separate first-order PBE0 runs in our DFT code.", "CCSD(T)": "On restricted Hartree–Fock orbitals with a frozen core, in def2-TZVPP, plus MP2's change on going to def2-QZVPP. It isn't extrapolated to a complete basis. Transition metals' outer s and p shells, and the d shells of Ga to Br and In to I, are correlated in these valence bases with no counterpoise correction, which overbinds their saddles and complexes (by up to 26 kJ/mol, or 39%, in a few tests in MP2).", "thermal_terms": "Ideal gases at 1 bar, of rigid rotors with unscaled harmonic vibrations, each in one conformer. The entropy of modes under about 100 cm⁻¹ is damped by Grimme's formula. All the methods share these terms.", "rates": "Transition-state theory from the free reactants over each saddle, with Eckart's tunnelling. That is in series with their meeting, as hard spheres 5 Å across, and with the products' parting, by detailed balance with such a meeting (or for a single product, with its falling apart at kT/h). They're forward rates, in the limit of high pressure, with any complex in a steady state. An error of 10 kJ/mol changes one eightfold at 300 °C. The shared entropies' error can be tenfold too, and isn't in the spread."}, "known_errors": ["Against measurements on small molecules, ωB97M-V missed three of our five marks. Its reaction enthalpies are off by 7 kJ/mol on average (8%) in 27 cases with no transition metal, which passed, and by 20 (24%) in 14 with one, which missed. Its 16 rates of abstraction are off threefold on average, which passed. Its 12 other rates are off twentyfold, and their changes between like cases by 106%, which missed. The worst are its only two of transition metals: Ti(NMe2)4 with NH3 is ten million times too slow, for no known reason, and Fe(CO)4 with H2, which changes spin, 20,000 times too fast. Its 20 activation energies are off by 7 kJ/mol (42%), which missed. In that order CCSD(T), which lacks that Ti case, is off by 6%, 16%, elevenfold, eightfold and 21%. Four more cases have no calculated rate. Nearly all the rates are of silanes and germanes, and none is of Mo, W, Ru, Rh or Ir, nor of an exchange between centres, a silylation, an addition to an oxo or a transfer of O.", "In 47 random cases with a rate, most of them small, a separate search from other random starts gave one over ten times higher in 1 (2%), by 300,000 times, and over ten times lower in 2.", "DFT refines only the potential's lowest saddle for a stage, unless that fails. "], "molecules": {"SiClI3": {"spin": "singlet", "reacting_bonds": ["Si–Cl 2.03 Å, order 1.24"], "charges_e": ["Si +0.20"], "dipole_D": 0.44, "symmetry_number": 3}, "HI": {"spin": "singlet", "reacting_bonds": ["H–I 1.61 Å, order 0.99"], "dipole_D": 0.51, "symmetry_number": 1}, "SiI4": {"spin": "singlet", "reacting_bonds": ["Si–I 2.40 Å, order 1.23"], "charges_e": ["Si +0.15"], "dipole_D": 0.0, "symmetry_number": 12}, "HCl": {"spin": "singlet", "reacting_bonds": ["H–Cl 1.28 Å, order 0.99"], "dipole_D": 1.26, "symmetry_number": 1}}, "reaction_enthalpy_at_298_K_kJ_mol": {"ωB97M-V": 15.6, "PW6B95-D3(BJ)": 9.7, "PBE0-D3(BJ)": 8.3, "r²SCAN-D4": 14.8, "CCSD(T)": 9.1, "range": "7.3 kJ/mol, 63% of their mean size", "signs": "agree"}, "of_which_zero_point_kJ_mol": 1.6, "reaction_entropy_at_298_K_J_mol_K": -16.5, "ωB97M-V_reaction_free_energy_at_1_bar_kJ_mol": {"100 °C": 22.1, "200 °C": 24.3, "300 °C": 26.6, "400 °C": 29.0}, "paths": [{"whole_spin": "singlet", "tries": 192, "path": "The lowest found. A lower one may exist.", "stages": [{"saddle_between": "the reactants' complex and the products' complex, by descents in DFT", "imaginary_mode_cm-1": "390i", "enthalpy_over_the_free_reactants_at_298_K_kJ_mol": {"ωB97M-V": 179.9, "PW6B95-D3(BJ)": 162.3, "PBE0-D3(BJ)": 152.6, "r²SCAN-D4": 159.4, "CCSD(T)": 176.8, "range": "27.3 kJ/mol, 16% of their mean size", "signs": "agree"}, "of_which_zero_point_kJ_mol": -0.5, "entropy_at_298_K_J_mol_K": -146.3, "parting": ["Si–Cl 2.32 Å, order 0.70", "H–I 2.04 Å, order 0.33"], "forming": ["Si–I 2.75 Å, order 0.71", "H–Cl 1.42 Å, order 0.64"], "charge_on_the_first_reactants_atoms_e": 0.04, "structure_Å": "Cl 0.00 0.00 0.00; Si -0.39 2.24 -0.47; I -0.97 3.72 1.35; I -0.69 2.90 -2.77; I 2.07 2.52 -0.36; I -2.94 1.20 -0.43; H -1.41 -0.10 -0.07"}]}], "rates": {"°C": [100, 200, 300, 400], "log10_rate_constant_cm3_per_molecule_and_s": {"ωB97M-V": [-39.3, -33.8, -30.2, -27.7], "PW6B95-D3(BJ)": [-36.8, -31.9, -28.6, -26.3], "PBE0-D3(BJ)": [-35.4, -30.8, -27.7, -25.6], "r²SCAN-D4": [-36.4, -31.5, -28.4, -26.1], "CCSD(T)": [-38.8, -33.5, -29.9, -27.5], "range": [3.9, 3.0, 2.5, 2.1]}, "ωB97M-V_log10_chance_per_collision": [-29.6, -24.2, -20.7, -18.2], "ωB97M-V_limited_at_300_°C_by": "a saddle", "ωB97M-V_tunnelling_factor_at_the_highest_saddle": [1.1, 1.1, 1.0, 1.0]}, "run_times": ["search over shapes, conformers and spins, with the learned potential OrbMol-v2, 4 runs (2 to 5 atoms): 7 to 16 s each on 4 vCPUs (AMD EPYC, Intel Xeon).", "ωB97X-D3(BJ) relaxations and vibrations, and single points in four functionals, in PySCF, 2 runs (5 atoms): 257 to 327 s each on 8 vCPUs (AMD EPYC).", "ωB97X-D3(BJ) relaxations and vibrations, and single points in four functionals, in PySCF, 2 runs (2 atoms): 8 to 11 s each on 4 vCPUs (AMD EPYC).", "search for a reaction's path, with the learned potential OrbMol-v2, 2 runs (7 atoms): 85 to 205 s each on 16 vCPUs (AMD EPYC, Intel Xeon).", "ωB97X-D3(BJ) saddle search and vibrations, and single points in four functionals, in PySCF (7 atoms): 2,500 s on 8 vCPUs (AMD EPYC).", "CCSD(T) in a triple-zeta basis, and MP2 in that and a quadruple-zeta one, in PySCF, 3 runs (5 to 7 atoms): 666 to 3,423 s each on 16 vCPUs (AMD EPYC).", "CCSD(T) in a triple-zeta basis, and MP2 in that and a quadruple-zeta one, in PySCF, 2 runs (2 atoms): 4 to 5 s each on 4 vCPUs (AMD EPYC)."]}